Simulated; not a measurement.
{"title": "A surface atom desorbs with its end groups (the surface: bare amorphous InGaZnO₄; the earlier steps: 3 × HCl on one Ga; what leaves with it: Cl₃; the atom: Ga)", "sort": "a surface atom desorbs with its end groups", "series": [{"series": "A surface atom desorbs with its end groups (the earlier steps: 3 × HCl on one cation; what leaves with it: Cl₃)", "what_changes": "the surface and its site", "here": "bare amorphous InGaZnO₄; Ga"}, {"series": "A surface atom desorbs with its end groups (the surface: bare amorphous InGaZnO₄; the earlier steps: 3 × HX on one Ga; what leaves with it: X₃; the atom: Ga)", "what_changes": "the halogen X", "here": "Cl"}], "method": "The structures were to be converged with r²SCAN+rVV10 on a slab, in VASP 6.6.1, after any search for them with a learned potential.", "no_result": "The step wasn't searched, since the product of the earlier step *GaCl₂ + *O + HCl(g) → *GaCl₂–Cl + *O–H rearranged as it relaxed. ", "run_times": ["search for the lowest product with the learned potential PET-MAD and D3(BJ), 5 runs (95 to 99 atoms): 290 to 565 s each on 16 vCPUs (AMD EPYC).", "r²SCAN+rVV10 relaxation in VASP, with the learned potential PET-MAD choosing the steps, 15 runs (93 to 99 atoms): 712 to 2,772 s each on 32 vCPUs (AMD EPYC, Intel Xeon).", "r²SCAN+rVV10 single point in VASP, after a rough start in RPBE, 14 runs (93 to 99 atoms): 499 to 2,260 s each on 32 vCPUs (AMD EPYC, Intel Xeon).", "r²SCAN+rVV10 relaxation of a molecule in VASP, with the learned potential PET-MAD choosing the steps (2 atoms): 57 s on 8 vCPUs (AMD EPYC).", "r²SCAN+rVV10 single point of a molecule in VASP, after a rough start in RPBE (2 atoms): 91 s on 8 vCPUs (AMD EPYC)."]}